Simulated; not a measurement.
{"solid": "VH2", "about": "A crystal that was calculated as a possible film or rival in conductors' atomic layer deposition. It may be unstable, or no solid at these temperatures. It was relaxed from a database's structure, with no shaking. No other forms were searched, so this needn't be the lowest or the usual one.", "method": "Plane-wave PAW DFT, with no Hubbard U or spin–orbit coupling. rev-vdW-DF2 made the structures, and the other functionals are single points on those. Each energy had a search for lower electronic states, and is extrapolated to no smearing. optB88-vdW is close kin to rev-vdW-DF2, so their agreement shows little, and RPBE has no dispersion, which leaves layered and molecular crystals strained or unbound. Every functional's thermal terms come from rev-vdW-DF2's harmonic phonons (by phonopy), at a fixed volume, with no electronic, magnetic or configurational entropy. Melting, sublimation and other changes of phase are ignored.", "lab_check": "This sort of solid hasn't been checked against measurements here.", "formation_in_eV_an_atom": {"from": "solid V and H₂ as an ideal gas at 1 bar", "static_energy": {"rev-vdW-DF2": -0.222, "r²SCAN+rVV10": -0.258, "optB88-vdW": -0.218, "RPBE": -0.118}, "agreement_on_that": "The methods agree on the sign, and range over 0.14 eV an atom, or 69% of their mean.", "enthalpy_at_298_K": {"rev-vdW-DF2": -0.177, "r²SCAN+rVV10": -0.212, "optB88-vdW": -0.173, "RPBE": -0.073}, "free_energy_at_200_°C": {"rev-vdW-DF2": 0.047, "r²SCAN+rVV10": 0.011, "optB88-vdW": 0.051, "RPBE": 0.151}, "free_energy_at_300_°C": {"rev-vdW-DF2": 0.097, "r²SCAN+rVV10": 0.062, "optB88-vdW": 0.101, "RPBE": 0.201}, "free_energy_at_400_°C": {"rev-vdW-DF2": 0.148, "r²SCAN+rVV10": 0.112, "optB88-vdW": 0.152, "RPBE": 0.252}}, "in_rev-vdW-DF2": {"space_group": "Fm-3m (225)", "volume_in_Å³_an_atom": 6.16, "shortest_distances_in_Å": {"H–H": 2.098, "H–V": 1.817, "V–V": 2.967}, "structure": {"cell": {"a_Å": 2.967, "b_Å": 2.967, "c_Å": 2.967, "alpha": 60.0, "beta": 60.0, "gamma": 60.0}, "fractional_positions": "V 0.0000 0.0000 0.0000; H 0.7500 0.7500 0.7500; H 0.2500 0.2500 0.2500"}, "phonons": {"atoms_in_the_supercell": 81, "highest_in_cm⁻¹_with_no_LO–TO_splitting": 1451, "zero_point_energy_in_eV_an_atom": 0.176, "entropy_at_298_K_in_J/K_a_mole_of_formula_units": 26.9}}, "run_times": ["rev-vdW-DF2 relaxation of a crystal (3 atoms): 15 s on 16 vCPUs (Intel Xeon).", "rev-vdW-DF2 single point, with a search for lower electronic states (3 atoms): 7 s on 16 vCPUs (AMD EPYC).", "r²SCAN+rVV10 single point, with a search for lower electronic states (3 atoms): 13 s on 16 vCPUs (AMD EPYC).", "optB88-vdW single point, with a search for lower electronic states (3 atoms): 17 s on 16 vCPUs (Intel Xeon).", "RPBE single point, with a search for lower electronic states (3 atoms): 8 s on 16 vCPUs (Intel Xeon).", "rev-vdW-DF2 forces for phonopy's finite displacements, in the DFT code (81 atoms): 46 s on 16 vCPUs (Intel Xeon)."]}